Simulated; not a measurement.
{"solid": "VF5", "about": "A crystal that was calculated as a possible film or rival in conductors' atomic layer deposition. It may be unstable, or no solid at these temperatures. It was relaxed from a database's structure, with no shaking. No other forms were searched, so this needn't be the lowest or the usual one.", "method": "Plane-wave PAW DFT, with no Hubbard U or spin–orbit coupling. rev-vdW-DF2 made the structures, and the other functionals are single points on those. Each energy had a search for lower electronic states, and is extrapolated to no smearing. optB88-vdW is close kin to rev-vdW-DF2, so their agreement shows little, and RPBE has no dispersion, which leaves layered and molecular crystals strained or unbound. Every functional's thermal terms come from rev-vdW-DF2's harmonic phonons (by phonopy), at a fixed volume, with no electronic, magnetic or configurational entropy. Melting, sublimation and other changes of phase are ignored.", "lab_check": "This sort of solid hasn't been checked against measurements here.", "formation_in_eV_an_atom": {"from": "solid V and F₂ as an ideal gas at 1 bar", "static_energy": {"rev-vdW-DF2": -2.784, "r²SCAN+rVV10": -2.952, "optB88-vdW": -2.85, "RPBE": -2.633}, "agreement_on_that": "The methods agree on the sign, and range over 0.32 eV an atom, or 11% of their mean.", "enthalpy_at_298_K": {"rev-vdW-DF2": -2.763, "r²SCAN+rVV10": -2.931, "optB88-vdW": -2.829, "RPBE": -2.612}, "free_energy_at_200_°C": {"rev-vdW-DF2": -2.452, "r²SCAN+rVV10": -2.619, "optB88-vdW": -2.518, "RPBE": -2.3}, "free_energy_at_300_°C": {"rev-vdW-DF2": -2.388, "r²SCAN+rVV10": -2.556, "optB88-vdW": -2.454, "RPBE": -2.236}, "free_energy_at_400_°C": {"rev-vdW-DF2": -2.325, "r²SCAN+rVV10": -2.493, "optB88-vdW": -2.391, "RPBE": -2.173}}, "in_rev-vdW-DF2": {"space_group": "Pnma (62)", "volume_in_Å³_an_atom": 14.09, "shortest_distances_in_Å": {"F–F": 2.447, "F–V": 1.714}, "structure": {"cell": {"a_Å": 7.505, "b_Å": 5.445, "c_Å": 16.551, "alpha": 90.0, "beta": 90.0, "gamma": 90.0}, "fractional_positions": "V 0.9585 0.7500 0.3583; V 0.0415 0.2500 0.6417; V 0.4585 0.7500 0.1417; V 0.5415 0.2500 0.8583; V 0.6084 0.2500 0.3802; V 0.3916 0.7500 0.6198; V 0.1084 0.2500 0.1198; V 0.8916 0.7500 0.8802; F 0.8938 0.0159 0.6243; F 0.1062 0.5159 0.3757; F 0.3938 0.4841 0.8757; F 0.6062 0.9841 0.1243; F 0.1062 0.9841 0.3757; F 0.8938 0.4841 0.6243; F 0.6062 0.5159 0.1243; F 0.3938 0.0159 0.8757; F 0.7409 0.7500 0.9607; F 0.2591 0.2500 0.0393; F 0.2409 0.7500 0.5393; F 0.7591 0.2500 0.4607; F 0.9752 0.7500 0.7822; F 0.0248 0.2500 0.2178; F 0.4752 0.7500 0.7178; F 0.5248 0.2500 0.2822; F 0.0230 0.9843 0.9158; F 0.9770 0.4843 0.0842; F 0.5230 0.5157 0.5842; F 0.4770 0.0157 0.4158; F 0.9770 0.0157 0.0842; F 0.0230 0.5157 0.9158; F 0.4770 0.4843 0.4158; F 0.5230 0.9843 0.5842; F 0.7278 0.9993 0.8348; F 0.2722 0.4993 0.1652; F 0.2278 0.5007 0.6652; F 0.7722 0.0007 0.3348; F 0.2722 0.0007 0.1652; F 0.7278 0.5007 0.8348; F 0.7722 0.4993 0.3348; F 0.2278 0.9993 0.6652; F 0.6391 0.2500 0.9539; F 0.3609 0.7500 0.0461; F 0.1391 0.2500 0.5461; F 0.8609 0.7500 0.4539; F 0.5254 0.2500 0.7534; F 0.4746 0.7500 0.2466; F 0.0254 0.2500 0.7466; F 0.9746 0.7500 0.2534"}, "phonons": {"atoms_in_the_supercell": 96, "highest_in_cm⁻¹_with_no_LO–TO_splitting": 812, "zero_point_energy_in_eV_an_atom": 0.06, "entropy_at_298_K_in_J/K_a_mole_of_formula_units": 154.6}}, "Kohn–Sham_gap_in_eV_on_the_k-mesh,_which_can_miss_the_band_edges_or_a_crossing": {"rev-vdW-DF2": 2.83, "r²SCAN+rVV10": 3.18, "optB88-vdW": 2.82, "RPBE": 2.87}, "doubts": ["Some of these results are doubtful; see the notes after them."], "notes_on_the_results": {"doubts": ["4.7% of its modes are imaginary, down to 147i cm⁻¹, so either this structure would distort or the supercell or its k-mesh is too small. They count as 50 cm⁻¹, which makes its entropy doubtful."]}, "run_times": ["rev-vdW-DF2 relaxation of a crystal (48 atoms): 25 s on 16 vCPUs (AMD EPYC).", "rev-vdW-DF2 single point, with a search for lower electronic states (48 atoms): 25 s on 16 vCPUs (AMD EPYC).", "r²SCAN+rVV10 single point, with a search for lower electronic states (48 atoms): 48 s on 16 vCPUs (AMD EPYC).", "optB88-vdW single point, with a search for lower electronic states (48 atoms): 104 s on 16 vCPUs (Intel Xeon).", "RPBE single point, with a search for lower electronic states (48 atoms): 26 s on 16 vCPUs (AMD EPYC).", "rev-vdW-DF2 forces for phonopy's finite displacements, in the DFT code (96 atoms): 530 s on 16 vCPUs (Intel Xeon)."]}